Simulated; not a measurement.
{"material": "P6/mmm YCu₅(10-10) on P4/nmm LaCuOSe(101)", "family": "metals on semiconductors and insulators", "design": {"substrate": "LaCuOSe", "film": "YCu5", "fit": 1}, "method": "One abrupt interface between two stoichiometric slabs in vacuum, at 0 K, with the film strained to the substrate. Indices are on the axes of each space group's standard setting. Each crystal was relaxed beforehand in r²SCAN+rVV10 in VASP. The learned potential PET-MAD ranked its faces and endings, and with D3 chose the arrangement, and but for magnetic metals and some other magnets set the film's thinning and inner displacements and each slab's far face, which DFT holds as they are. r²SCAN+rVV10 in our DFT code (PAW, 480 eV, dipole correction) relaxed up to 6 Å on each side of the interface, and the same atoms of each slab alone, for up to three pairs of endings. The values are those of the pair with the highest work of separation less the cost of its two cuts, which is the potential's less what the bare slabs gain in DFT. Band edges are those of the unstrained bulk crystals in HSE06, plus any spin–orbit shift from r²SCAN in VASP, lined up by the atoms' potentials in each slab's middle, and followed to the interface along any field there.", "check_against_measurements": {"summary": "The barriers were compared with published measurements on 249 pairs, whatever face was measured and with a pair's two barriers related by its measured gap, and were 0.45 eV off for electrons and 0.53 for holes (root mean square), with the largest misses on wide gaps. Their differences between two substrates under one metal beat predicting none, though for electrons only narrowly without the gaps of over 5 eV, but those between two metals on one substrate didn't: they were 0.44 eV off against 0.38, though 70% of those measured at 0.2 eV or more had the right sign. The works were compared with those of 62 pairs, mostly from liquid drops on ceramics or glass and then raised by 28% (the median by which the solid metals' calculated surface energies exceed their liquids' measured surface tensions), and were 0.76 J/m² too high on average, most of all on nitrides, SiC and diamond, and their differences were worse than predicting none (1.04 against 0.54 J/m²). The dipole is unchecked. Where two metals' barriers were calculated to differ by 0.65 eV or more, the measured difference was typically a third of that, so a ranking of metals is the calculation's, and may not hold in real contacts. The 25 electron barriers that were calculated at 0.6 eV or less, with 1.5 eV or more for holes, were 0.5 eV too low on average. About a fifth of the library was added after this comparison: most of its magnets, ordered alloys and semimetals, every crystal of over 24 atoms, and those with Pr, Nd or a noble gas. Eleven electron barriers with those metals, seven of them Cr's, were then 0.77 eV off, or 0.43 without Cr on BN, which was 2.2 eV too low. Three more were stopped unfinished.", "properties": {"electron barrier": {"bar": "missed, with an error in a change of substrate of 0.63 eV, against a bar of 0.40 and 1.31 for predicting no change", "least_change_taken_as_resolved": "0.65 eV"}, "hole barrier": {"bar": "missed, with an error in a change of substrate of 0.80 eV, against a bar of 0.40 and 1.71 for predicting no change", "least_change_taken_as_resolved": "0.8 eV"}}, "failed": {"a barrier's change between two metals on one substrate": "an error of 0.44 eV, against a bar of 0.40 and 0.38 for predicting no change", "work of separation": "an error in a change of 1.04 J/m², against a bar of 0.45 and 0.54 for predicting no change"}}, "known_limit": "Against measurements of liquid metals on crystals with a gap, this method's works of separation did worse than predicting no change. They are those of ideal, clean faces, and can be many times the measured ones, above all on diamond, SiC and nitrides.", "warnings": ["Nothing tests how far the two crystals would react in time, or whether this interface could be grown. Other faces, endings or oxygen contents can give very different values."], "substrate": {"formula": "LaCuOSe", "space_group": "P4/nmm", "lattice_lengths_A": [4.043, 4.043, 8.748], "face": "(101)", "cells_in_the_ending": 1, "outer_planes_before_relaxing": "Se, CuO at 0.6 Å, La at 1.1 Å, La at 1.9 Å", "on_the_relaxed_bare_face": "each element's outermost atom lies at a depth of 0.0 Å for Se, 0.6 Å for O, 1.0 Å for La and 1.0 Å for Cu", "hse06_gap_eV": 2.62, "r2scan_rvv10_gap_without_spin_orbit_coupling_eV": 1.82, "spin_orbit_coupling_included": true, "bare_ionisation_energy_eV": 5.06, "bare_electron_affinity_eV": 2.43}, "film": {"formula": "YCu5", "space_group": "P6/mmm", "lattice_lengths_A": [4.995, 4.995, 4.01], "face": "(10-10)", "cells_in_the_ending": 1, "outer_planes_before_relaxing": "YCu, Cu at 1.4 Å, Cu₂ at 2.2 Å, Cu at 2.9 Å", "on_the_relaxed_bare_face": "each element's outermost atom lies at a depth of 0.0 Å for Y and 0.1 Å for Cu", "note": "The lattice lengths are the unstrained crystal's, and the bare levels the strained film's.", "bare_work_function_eV": 3.41}, "fit": "2 cells of YCu₅(10-10) on 1 of LaCuOSe(101), with [0001] along [010], in 39.0 Å² and 76 atoms; the film is strained by +0.8% and −3.5% in the plane and +1.7% along its normal", "values": {"electron_barrier_eV": 0.95, "hole_barrier_eV": 1.67, "work_of_separation_J_per_m2": 1.79, "shortest_distance_across_A": 2.18, "interface_dipole_eV": 0.02}, "standard_errors": {}, "definitions": {"electron_barrier_eV": "The substrate's conduction edge less the Fermi level.", "hole_barrier_eV": "The Fermi level less the substrate's valence edge.", "work_of_separation_J_per_m2": "The energy to part the interface into two relaxed slabs, with the film still strained.", "shortest_distance_across_A": "The shortest distance between an atom of the substrate and one of the film.", "interface_dipole_eV": "How far joining raises the film's levels against the substrate's, from where a common vacuum level puts them."}, "search": ["the learned potential PET-MAD, with D3's dispersion, relaxed 32 placings of 4 pairs of endings, and has a work of separation of 2.08 J/m² for this one", "LaCuOSe ends, before relaxing and in one cell of its face, in Se, CuO at 0.6 Å, La at 1.1 Å, La at 1.9 Å", "YCu₅ ends, before relaxing and in one cell of its face, in YCu, Cu at 1.4 Å, Cu₂ at 2.2 Å, Cu at 2.9 Å"], "other_endings": ["in the same DFT with LaCuOSe ending in La, CuO at 0.5 Å, Se at 1.1 Å, Se at 1.7 Å, which ranks 0.28 J/m² behind: electron barrier 1.38 eV, hole barrier 1.24 eV, dipole +1.35 eV and work of separation 1.52 J/m², with a bare ionisation energy of 3.29 eV for LaCuOSe and Y–O nearest across (its joined cell's furthest atom, of Cu, moved 0.68 Å)", "in the same DFT with YCu₅ ending in Cu, Cu₂ at 0.7 Å, Cu at 1.4 Å, YCu at 2.9 Å, which ranks 0.49 J/m² behind: electron barrier 1.36 eV, hole barrier 1.26 eV, dipole +0.55 eV and work of separation 1.31 J/m², with a bare work function of 4.35 eV for YCu₅ and Cu–O nearest across (its joined cell's furthest atom, of Cu, moved 0.32 Å)"], "bonding": "shortest distance across 2.18 Å (Y–O, the film's atom first); contacts within 1.17 times their covalent radii and 0.7 Å of both atoms' shortest: Y–O 2.6 per nm² at 2.18 Å, Cu–Cu 2.6 per nm² at 2.62 Å, Cu–Se 5.1 per nm² at 2.67–2.68 Å, Y–Se 2.6 per nm² at 2.75 Å, Y–Cu 5.1 per nm² at 2.93 Å, Cu–La 2.6 per nm² at 3.24 Å", "structure": {"cell_A": [[4.043, 0.0, 0.0], [0.0, 9.637, 0.0], [0.0, 0.0, 44.8]], "symbols": "Se Cu O La La Cu O Se Se Cu O La La Cu O Se Se Cu O La La Cu O Se Se Cu O La La Cu O Se Se Cu O La La Cu O Se Cu Cu Cu Cu Y Cu Cu Cu Cu Cu Y Cu Cu Cu Cu Cu Y Cu Cu Cu Cu Cu Y Cu Cu Cu Cu Cu Y Cu Cu Cu Cu Cu Y Cu", "substrate_atoms": 40, "positions_from_the_learned_potential_A": [[0.0, 3.3, 7.06], [2.02, 2.53, 8.01], [4.04, 6.85, 7.68], [2.01, 5.77, 8.11], [4.04, 8.78, 8.98], [0.01, 2.94, 9.55], [2.02, 7.72, 9.44], [2.03, 1.47, 10.17], [0.0, 5.09, 10.7], [2.02, 3.71, 11.3], [4.04, 8.5, 11.3], [2.02, 7.4, 11.85], [0.0, 0.85, 12.63], [0.0, 4.55, 13.15], [2.02, 9.37, 13.15], [2.02, 3.22, 13.76], [0.0, 6.73, 14.36], [2.02, 5.4, 14.98], [0.0, 0.58, 14.98], [2.02, 9.09, 15.5], [0.0, 2.55, 16.3], [0.0, 6.25, 16.82], [2.02, 1.43, 16.82], [2.02, 4.91, 17.43], [0.0, 8.43, 18.03], [2.02, 7.09, 18.65], [0.0, 2.27, 18.65], [2.02, 1.15, 19.17], [4.04, 4.23, 19.9], [0.01, 8.05, 20.46], [2.02, 3.12, 20.5], [2.03, 6.66, 21.03], [4.04, 0.5, 21.85], [2.02, 8.87, 22.33], [0.0, 4.07, 22.31], [2.02, 2.99, 22.88], [4.04, 6.15, 23.31], [0.0, 1.0, 24.31], [2.02, 5.03, 24.09], [2.02, 8.11, 24.71], [2.02, 0.49, 37.74], [0.0, 8.96, 37.05], [0.0, 6.49, 37.05], [2.02, 7.72, 36.57], [2.02, 0.49, 35.0], [0.01, 7.72, 34.95], [2.03, 7.72, 33.47], [0.01, 6.52, 32.79], [0.01, 8.93, 32.8], [2.03, 5.31, 32.08], [2.01, 7.71, 30.63], [0.01, 0.48, 30.63], [2.03, 0.5, 29.21], [0.01, 8.96, 28.41], [0.01, 6.52, 28.38], [2.03, 7.75, 27.82], [2.02, 0.65, 26.4], [0.0, 7.65, 26.2], [2.02, 5.31, 37.74], [0.0, 4.14, 37.05], [0.0, 1.67, 37.05], [2.02, 2.9, 36.57], [2.02, 5.31, 35.0], [0.01, 2.9, 34.95], [2.03, 2.9, 33.47], [0.01, 1.7, 32.79], [0.01, 4.11, 32.8], [2.03, 0.49, 32.08], [2.01, 2.92, 30.64], [0.01, 5.31, 30.58], [2.03, 5.32, 29.14], [0.01, 4.13, 28.3], [0.01, 1.73, 28.5], [2.03, 2.96, 27.81], [2.02, 5.28, 26.24], [4.04, 2.7, 26.15]], "relaxed_positions_A": [[0.0, 3.3, 7.06], [2.02, 2.53, 8.01], [4.04, 6.85, 7.68], [2.01, 5.77, 8.11], [4.04, 8.78, 8.98], [0.01, 2.94, 9.55], [2.02, 7.72, 9.44], [2.03, 1.47, 10.17], [0.0, 5.09, 10.7], [2.02, 3.71, 11.3], [4.04, 8.5, 11.3], [2.02, 7.4, 11.85], [0.0, 0.85, 12.63], [0.0, 4.55, 13.15], [2.02, 9.37, 13.15], [2.02, 3.22, 13.76], [0.0, 6.73, 14.36], [2.02, 5.4, 14.98], [0.0, 0.58, 14.98], [2.02, 9.09, 15.5], [0.0, 2.55, 16.3], [0.0, 6.25, 16.82], [2.02, 1.43, 16.82], [2.02, 4.91, 17.43], [0.0, 8.43, 18.03], [2.02, 7.09, 18.65], [0.0, 2.27, 18.65], [2.02, 1.15, 19.17], [4.04, 4.21, 19.98], [0.0, 8.03, 20.48], [2.02, 3.12, 20.53], [2.02, 6.62, 21.02], [4.04, 0.52, 21.77], [2.02, 8.84, 22.23], [0.0, 4.03, 22.37], [2.02, 2.95, 22.97], [4.04, 6.13, 23.39], [0.0, 0.78, 24.35], [2.02, 5.03, 24.15], [2.02, 8.21, 24.62], [2.02, 0.47, 37.82], [0.0, 8.93, 37.13], [0.0, 6.46, 37.13], [2.02, 7.7, 36.65], [2.02, 0.47, 35.08], [0.0, 7.7, 35.03], [2.03, 7.7, 33.55], [0.01, 6.49, 32.87], [0.01, 8.9, 32.88], [2.03, 5.29, 32.16], [2.02, 7.69, 30.71], [0.01, 0.46, 30.7], [2.03, 0.48, 29.27], [0.01, 8.94, 28.46], [0.01, 6.5, 28.43], [2.03, 7.74, 27.92], [2.02, 0.61, 26.46], [0.0, 7.61, 26.27], [2.02, 5.29, 37.82], [0.0, 4.12, 37.13], [0.0, 1.65, 37.13], [2.02, 2.88, 36.65], [2.02, 5.29, 35.08], [0.0, 2.88, 35.03], [2.03, 2.88, 33.55], [0.01, 1.68, 32.87], [0.01, 4.09, 32.88], [2.03, 0.47, 32.16], [2.02, 2.91, 30.7], [0.0, 5.29, 30.63], [2.03, 5.3, 29.2], [0.01, 4.09, 28.38], [0.01, 1.71, 28.54], [2.03, 2.94, 27.81], [2.02, 5.29, 26.32], [4.05, 2.65, 26.18]], "largest_force_eV_per_A": 0.047}, "run_times": ["structure search with the learned potential PET-MAD and D3 (76 atoms): 115 s on 16 vCPUs (Intel Xeon).", "r²SCAN+rVV10 potentials and edges of a bulk crystal in our DFT code (8 atoms): 5 s on 16 vCPUs (AMD EPYC).", "HSE06 band edges of a bulk crystal in our DFT code (8 atoms): 14 s on 16 vCPUs (Intel Xeon).", "r²SCAN+rVV10 relaxation of a slab in our DFT code, 7 runs (36 to 76 atoms): 25 to 300 s each on 16 vCPUs (AMD EPYC, Intel Xeon).", "r²SCAN+rVV10 single point of a slab in our DFT code, 7 runs (36 to 76 atoms): 29 to 193 s each on 16 vCPUs (AMD EPYC, Intel Xeon)."]}